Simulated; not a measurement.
{"series": "Adsorption of OHx on bare amorphous Al₂O₃", "what_changes": "the number of H", "about": "These values are gathered from the members' own records, and the series may have further members that aren't given here. A pair of members is compared in the methods that have both. The methods disagree on it if two put it in opposite orders, each by more than any stated margin, and it's otherwise too close to tell if one is within that margin. Signs are counted likewise. A percentage is null where the mean size is within the margin. Agreement between methods doesn't show that they're right.", "quantities": [{"quantity": "adsorption energy, in eV", "methods_and_checks": ["Plane-wave PAW DFT, with one adsorbate in a periodic slab's cell. A learned potential proposed the poses, r²SCAN+rVV10 relaxed the best, and the other functionals took its lowest structure, which they relaxed again on metals and left as it was elsewhere, so another form may be lower in them. Each value is for the lowest structure found in which the adsorbate stays whole, counted from the clean slab and the free adsorbate, and is negative for binding. A member that reacted in every start, or in effect in its lowest structure, is missing. Reactions weren't searched for and no barrier was calculated, so a member with no remark on a lower product may be only metastable too. Members can also differ in their cell, as each one's coverage shows, and unlike surfaces in their slab's thickness and in how fully they're ended."], "members": [{"member": "O", "note": "0.9 per nm²; O bonded to the surface's Al at 1.74 Å; its class is unchecked against measurements", "r²SCAN+rVV10": -2.28, "rev-vdW-DF2": -2.59, "RPBE-D3": -2.27, "HSE06-D3": -2.1, "ωB97M-V": -2.14}, {"member": "OH", "note": "0.9 per nm²; O bonded to the surface's Al at 1.84 Å, with 1 Al–O bond of the slab opened; its class is unchecked against measurements. ", "r²SCAN+rVV10": -2.26, "rev-vdW-DF2": -2.33, "RPBE-D3": -1.98, "HSE06-D3": -1.96, "ωB97M-V": -1.92}, {"member": "H2O", "note": "0.9 per nm²; O bonded to the surface's Al at 1.99 Å, hydrogen-bonded; the search also met a lower product of a reaction, at -2.18 eV in r²SCAN+rVV10; its class is unchecked against measurements. ", "rev-vdW-DF2": -1.19, "RPBE-D3": -1.12, "HSE06-D3": -1.24, "ωB97M-V": -1.31}]}]}